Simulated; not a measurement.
{"formula": "Ba2Mg7H18", "space_group": "P-1", "property": "effective masses", "method": {"name": "r²SCAN without spin–orbit coupling or phonons, as the bare bands' conductivity masses, averaged over each edge's carriers at 300 K", "program": "The DFT code and BoltzTraP2 26.3.1", "known_error": "In our tests against HSE06 with spin–orbit coupling, r²SCAN's mean masses were 8% off for the electrons of 12 semiconductors and 13% off for the holes of nine, which were mostly too light."}, "notes": ["A carrier's mass is the harmonic mean over directions.", "The distance to the next band is the least at one k-point, among the states within 0.1 eV of the edge.", "Coordinates of k are in the reciprocal axes of the conventional cell.", "The remaining notes are on the crystal's structure and ground state.", "The gap in r²SCAN is typically 20 to 30% too narrow, by our tests."], "structure": {"cell": {"a": 6.814, "b": 7.018, "c": 7.246, "alpha": 94.03, "beta": 92.49, "gamma": 116.35}, "sites": [["Ba", "2i", 0.3155, 0.687, 0.1315], ["Mg", "1a", 0, 0, 0], ["Mg", "2i", 0.1763, 0.3764, 0.6919], ["Mg", "2i", 0.1865, 0.8651, 0.6759], ["Mg", "2i", 0.3915, 0.2665, 0.3766], ["H", "2i", 0.0752, 0.2801, 0.9241], ["H", "2i", 0.0969, 0.1336, 0.2574], ["H", "2i", 0.0998, 0.599, 0.7812], ["H", "2i", 0.107, 0.7732, 0.4246], ["H", "2i", 0.2752, 0.0026, 0.9369], ["H", "2i", 0.2953, 0.1731, 0.6196], ["H", "2i", 0.3244, 0.5109, 0.4742], ["H", "2i", 0.471, 0.5559, 0.818], ["H", "2i", 0.4916, 0.9237, 0.6831]], "relaxed_in": "r²SCAN", "starting_structure": "a guess, made by putting other elements into another crystal's structure, and relaxing or resizing it with learned potentials"}, "values": {"electron_mass_mₑ": 1.1, "electron_masses_by_direction_mₑ": {"at 14° from [101]": 0.72, "at 10° from [10−1]": 1.1, "at 5° from the normal to the ac plane": 2.2}, "electron_density_of_states_mass_mₑ": 1.8, "effective_density_of_conduction_states_at_300_K_per_cm3": 6.2e+19, "conduction_bottom_at": "near k = (−0.41, 0.05, 0.44)", "distance_to_the_next_conduction_band_eV": 0.03, "hole_mass_mₑ": 1.6, "hole_masses_by_direction_mₑ": {"at 6° from [111]": 1.3, "at 16° from [10−1]": 1.6, "at 16° from b": 2.2}, "hole_density_of_states_mass_mₑ": 1.8, "effective_density_of_valence_states_at_300_K_per_cm3": 6.1e+19, "valence_top_at": "zone-boundary point k = (0, 0, 0.5)", "distance_to_the_next_valence_band_eV": 0.02}, "ground_state": {"method": "r²SCAN", "program": "dft", "energy_above_hull_meV_per_atom": 0, "magnetic_order": "none"}, "run_times": {"this_property": ["r²SCAN single point with band energies, 6 runs (27 atoms, 36 k-points): from 5 s (bands at 1 k-point) to 18 s (bands at 320 k-points) on 16 vCPUs (AMD EPYC), summing to 71 s.", "BoltzTraP2, band interpolation and Boltzmann transport (27 atoms, 8 bands, 610 irreducible k-points): 10 s on 4 vCPUs (AMD EPYC).", "Together these used 20 vCPU-minutes."]}}